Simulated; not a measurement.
{"formula": "Ac3Ga5SiO14", "space_group": "P3", "property": "Bader charges", "method": {"name": "r²SCAN, with Bader's analysis of the density", "program": "our DFT code", "known_error": "In our tests on over 100 crystals, our DFT code's and VASP's mean charges of an element differed by 0.01 e in the median, and by about 0.3 e at most, in perchlorates, where our DFT code's match a calculation with all the electrons."}, "notes": ["Sites are numbered by element in the order of the structure's list, and are given only where an element's atoms differ by 0.05 e or more.", "A Bader charge is not an oxidation state: in a salt it's usually smaller, and in an alloy it also counts how the atoms share the space.", "Our own script averages the atoms' charges, and gives any maximum of the density on a bond between two like atoms of a non-metal or metalloid to those atoms.", "The values leave out spin–orbit coupling.", "The remaining notes are on the crystal's structure and ground state.", "The gap in r²SCAN is typically 20 to 30% too narrow, by our tests."], "structure": {"cell": {"a": 8.329, "c": 5.138}, "sites": [["Ga", "1a", 0, 0, 0], ["Ga", "1b", "1/3", "2/3", 0.4653], ["Ga", "3d", 0.1002, 0.4337, 0.9832], ["Ac", "3d", 0.3288, 0.246, 0.4872], ["Si", "1c", "2/3", "1/3", 0.9425], ["O", "1a", 0, 0, 0.6478], ["O", "1c", "2/3", "1/3", 0.2571], ["O", "3d", 0.0075, 0.2045, 0.1489], ["O", "3d", 0.1232, 0.6093, 0.2151], ["O", "3d", 0.2222, 0.7819, 0.6826], ["O", "3d", 0.5159, 0.1345, 0.8112]], "relaxed_in": "r²SCAN", "starting_structure": "a guess, made by putting other elements into another crystal's structure, and relaxing or resizing it with learned potentials"}, "values": {"mean_charges_e": {"Ga": 1.95, "Ac": 2.35, "Si": 3.3, "O": -1.44}, "charges_of_unlike_sites_e": {"Ga1": 1.88, "Ga2": 2.01, "Ga3": 1.95, "O1": -1.4, "O2": -1.63, "O3": -1.38, "O4": -1.36, "O5": -1.36, "O6": -1.59}, "mean_basin_volumes_Å3": {"Ga": 8.0, "Ac": 21.9, "Si": 2.9, "O": 14.3}}, "ground_state": {"method": "r²SCAN", "program": "our DFT code", "energy_above_hull_meV_per_atom": 0, "magnetic_order": "none"}, "run_times": {"this_property": ["Our DFT code, r²SCAN single point with Bader charges (23 atoms, 162 k-points): 47 s on 16 vCPUs (Intel Xeon)."]}}